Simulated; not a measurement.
{"series": "Wet etching by water, helped by F⁻, with 3 further water molecules: Si–OSi(OH)₃, with OH or CH₃ on the centre", "what_changes": "the number of CH₃ groups on the centre", "about": "These values are gathered from the members' own records, and the series may have further members that aren't given here. A pair of members is compared in the methods that have both. The methods disagree on it if two put it in opposite orders, each by more than any stated margin, and it's otherwise too close to tell if one is within that margin. Signs are counted likewise. A percentage is null where the mean size is within the margin. Agreement between methods doesn't show that they're right.", "quantities": [{"quantity": "the free-energy barrier at 25 °C, in kJ/mol, as the largest rise from the separate reactants, their complex or an intermediate", "methods_and_checks": ["Each cluster is a free molecule, whose name gives the bond that breaks after a dash, or as atoms 1 and 2 of its SMILES, and one step's rate isn't a film's etch rate. The functionals' values are def2-TZVPD single points by PySCF 2.15.1, in SMD water unless another continuum is named, on B3LYP-D4's structures, which a learned potential proposed, and with B3LYP-D4's vibrations. Any CCSD(T) is Psi4 1.11's DLPNO, with MP2's correction to the basis limit and ωB97M-V's solvation. The separate reactants are the cluster alone, and the etchant with its waters, each at 1 mol/L but for water, which is pure. Every method's barrier is along the path whose top is the lowest found by ωB97M-V, though it may start from a minimum beside that path, and every method's highest free energy is on that same path, which needn't be the lowest by the other methods. These calculations missed their check against measurements. ωB97M-V's barriers are 13 kJ/mol (17%) off on average for molecules in water, and order 49 of 53 clearly different pairs rightly, but its differences are about as far off as the measured ones are large. Against films' etch rates it's 27 kJ/mol (30%) off for Si, Ge and their compounds, and 44 (54%) too low for metals' oxides. It orders only 24 of 35 clear pairs of films rightly, and wrongly makes nitride faster than silica in dilute HF, and Ge slower than Si in H₂O₂.", "Water's own path also runs in such a bath, so a barrier above water's doesn't mean that this etchant slows the step."], "members": [{"member": "Si(OH)₃–OSi(OH)₃", "note": "Associative.", "ωB97M-V": 75.7, "PBE0-D3(BJ)": 72.0, "r²SCAN-D4": 66.4, "LC-ωPBE-D3(BJ)": 80.9, "ωB97M-V in C-PCM": 66.3}, {"member": "Si(CH₃)₃–OSi(OH)₃", "note": "Direct.", "ωB97M-V": 129.6, "PBE0-D3(BJ)": 130.7, "r²SCAN-D4": 124.8, "LC-ωPBE-D3(BJ)": 136.8, "ωB97M-V in C-PCM": 123.6}], "agreement": {"margin": 4.0, "all methods": {"on_each_member's_sign": {"agree": 2, "disagree": 0}, "on_each_pair's_order": {"agree": 1, "disagree": 0}}, "PBE0-D3(BJ) against ωB97M-V": {"on_each_member's_sign": {"agree": 2, "disagree": 0}, "on_each_pair's_order": {"agree": 1, "disagree": 0}, "mean_difference": -1.3, "mean_absolute_difference_as_percent_of_the_mean_size": 2.3, "mean_absolute_difference_in_changes_between_members_as_percent_of_their_mean_size": 8.9}, "r²SCAN-D4 against ωB97M-V": {"on_each_member's_sign": {"agree": 2, "disagree": 0}, "on_each_pair's_order": {"agree": 1, "disagree": 0}, "mean_difference": -7.05, "mean_absolute_difference_as_percent_of_the_mean_size": 6.9, "mean_absolute_difference_in_changes_between_members_as_percent_of_their_mean_size": 8.3}, "LC-ωPBE-D3(BJ) against ωB97M-V": {"on_each_member's_sign": {"agree": 2, "disagree": 0}, "on_each_pair's_order": {"agree": 1, "disagree": 0}, "mean_difference": 6.2, "mean_absolute_difference_as_percent_of_the_mean_size": 6.0, "mean_absolute_difference_in_changes_between_members_as_percent_of_their_mean_size": 3.7}, "ωB97M-V in C-PCM against ωB97M-V": {"on_each_member's_sign": {"agree": 2, "disagree": 0}, "on_each_pair's_order": {"agree": 1, "disagree": 0}, "mean_difference": -7.7, "mean_absolute_difference_as_percent_of_the_mean_size": 7.5, "mean_absolute_difference_in_changes_between_members_as_percent_of_their_mean_size": 6.3}}}, {"quantity": "the path's highest free energy above the separate reactants at 25 °C, in kJ/mol", "methods_and_checks": ["Each cluster is a free molecule, whose name gives the bond that breaks after a dash, or as atoms 1 and 2 of its SMILES, and one step's rate isn't a film's etch rate. The functionals' values are def2-TZVPD single points by PySCF 2.15.1, in SMD water unless another continuum is named, on B3LYP-D4's structures, which a learned potential proposed, and with B3LYP-D4's vibrations. Any CCSD(T) is Psi4 1.11's DLPNO, with MP2's correction to the basis limit and ωB97M-V's solvation. The separate reactants are the cluster alone, and the etchant with its waters, each at 1 mol/L but for water, which is pure. Every method's barrier is along the path whose top is the lowest found by ωB97M-V, though it may start from a minimum beside that path, and every method's highest free energy is on that same path, which needn't be the lowest by the other methods. These calculations missed their check against measurements. ωB97M-V's barriers are 13 kJ/mol (17%) off on average for molecules in water, and order 49 of 53 clearly different pairs rightly, but its differences are about as far off as the measured ones are large. Against films' etch rates it's 27 kJ/mol (30%) off for Si, Ge and their compounds, and 44 (54%) too low for metals' oxides. It orders only 24 of 35 clear pairs of films rightly, and wrongly makes nitride faster than silica in dilute HF, and Ge slower than Si in H₂O₂.", "Water's own path also runs in such a bath, so a barrier above water's doesn't mean that this etchant slows the step."], "members": [{"member": "Si(OH)₃–OSi(OH)₃", "ωB97M-V": 75.7, "PBE0-D3(BJ)": 71.1, "r²SCAN-D4": 61.2, "LC-ωPBE-D3(BJ)": 80.9, "ωB97M-V in C-PCM": 64.3}, {"member": "Si(CH₃)₃–OSi(OH)₃", "ωB97M-V": 129.6, "PBE0-D3(BJ)": 130.7, "r²SCAN-D4": 124.8, "LC-ωPBE-D3(BJ)": 136.8, "ωB97M-V in C-PCM": 123.6}], "agreement": {"margin": 4.0, "all methods": {"on_each_member's_sign": {"agree": 2, "disagree": 0}, "on_each_pair's_order": {"agree": 1, "disagree": 0}}, "PBE0-D3(BJ) against ωB97M-V": {"on_each_member's_sign": {"agree": 2, "disagree": 0}, "on_each_pair's_order": {"agree": 1, "disagree": 0}, "mean_difference": -1.75, "mean_absolute_difference_as_percent_of_the_mean_size": 2.8, "mean_absolute_difference_in_changes_between_members_as_percent_of_their_mean_size": 10.6}, "r²SCAN-D4 against ωB97M-V": {"on_each_member's_sign": {"agree": 2, "disagree": 0}, "on_each_pair's_order": {"agree": 1, "disagree": 0}, "mean_difference": -9.65, "mean_absolute_difference_as_percent_of_the_mean_size": 9.4, "mean_absolute_difference_in_changes_between_members_as_percent_of_their_mean_size": 18.0}, "LC-ωPBE-D3(BJ) against ωB97M-V": {"on_each_member's_sign": {"agree": 2, "disagree": 0}, "on_each_pair's_order": {"agree": 1, "disagree": 0}, "mean_difference": 6.2, "mean_absolute_difference_as_percent_of_the_mean_size": 6.0, "mean_absolute_difference_in_changes_between_members_as_percent_of_their_mean_size": 3.7}, "ωB97M-V in C-PCM against ωB97M-V": {"on_each_member's_sign": {"agree": 2, "disagree": 0}, "on_each_pair's_order": {"agree": 1, "disagree": 0}, "mean_difference": -8.7, "mean_absolute_difference_as_percent_of_the_mean_size": 8.5, "mean_absolute_difference_in_changes_between_members_as_percent_of_their_mean_size": 10.0}}}]}